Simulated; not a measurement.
{"series": "180° walls in monolayers of SnS's type, with Sn and S above, X and S below", "what_changes": "the element X", "about": "These values are gathered from the members' own records, and the series may have further members that aren't given here. A pair of members is compared in the methods that have both. The methods disagree on it if two put it in opposite orders, each by more than any stated margin, and it's otherwise too close to tell if one is within that margin. Signs are counted likewise. A percentage is null where the mean size is within the margin. Agreement between methods doesn't show that they're right.", "quantities": [{"quantity": "the lower wall's energy in the wider stripes, in meV/Å", "methods_and_checks": ["Plane-wave PAW DFT in VASP, for free-standing layers with static nuclei, each in its method's own structure. Each layer's type of structure is assumed, and it may never have been made in that form. These walls weren't checked against measurements."], "members": [{"member": "PbSnS₂ (Sn and S above, Pb and S below)", "note": "Its own record lists a doubt.", "r²SCAN+rVV10": 20.33}, {"member": "SnS", "note": "Its own record lists a doubt.", "r²SCAN+rVV10": 57.92}]}]}